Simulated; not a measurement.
{"formula": "Ca2Ag5Al5", "space_group": "Amm2", "property": "orbital make-up of the electronic states", "method": {"name": "r²SCAN, with Löwdin's projections of the states", "program": "our DFT code", "known_error": "In our tests on 61 crystals, our DFT code and VASP agreed within 0.05 eV on a centre and 1 point on a share nine times in ten, but another choice of orbitals often changes a share by 10 to 60% of itself, and typically moves a centre by 0.1 eV, or by 0.3 for an early metal's d and 0.7 for a metal's p."}, "notes": ["Our DFT code projects the states on free atoms' orbitals, made orthogonal by Löwdin's method, and our own script averages over energy, so counts and shares are approximate.", "A shell's centre is the mean energy of the middle 80% of its filled states, over all its element's atoms, and its marks are the means around their 10% and 90% points. Its count includes its share of the bonds, so a formally empty shell has one too.", "Energies are from the Fermi level, and states are counted down to −12 eV, or −17 for Al 3p. A shell may have gaps between its marks, so its centre is a mean and needn't be a level. Weight in a distant band can pull a mark far out, and the centre too.", "Densities of states are of both spins, and are converged to about 5%, except beside narrow peaks and in dips. Those at the Fermi level are averaged over about 0.1 eV, so beside a steep edge they take in its tail.", "The rest of the states lies in shells that aren't named, such as most elements' outer s, or in no orbital, as between the atoms. Most metals' empty p shells aren't projected on, so their neighbours' counts and shares take in part of that weight.", "The empty d shell of Ca is projected on for the shares, and not for the counts.", "The d shell of Ca is wide enough to take in part of the neighbours' states, so its weight at the Fermi level can be too high."], "values": {"filled_shells": {"Ag 4d": {"electrons_per_atom": 9.8, "centre_eV": -5.61, "lower_mark_eV": -6.5, "upper_mark_eV": -4.5}, "Al 3p": {"electrons_per_atom": 2.7, "centre_eV": -3.24, "lower_mark_eV": -7.2, "upper_mark_eV": -0.6}}, "states_at_the_fermi_level_per_eV_per_atom": 0.27, "mean_states_per_eV_per_atom_in_ranges_from_the_fermi_level": {"−1.5 to 0 eV": 0.35, "−0.3 to 0 eV": 0.28, "0 to 0.3 eV": 0.32, "0 to 1.5 eV": 0.28}, "shares_at_the_fermi_level_percent": {"Al 3p": 44, "Ca 3d": 22, "Ag 4d": 6, "the rest": 29}, "states_at_the_fermi_level_per_eV_per_atom_of_its_element": {"Ca 3d": 0.35, "Ag 4d": 0.039, "Al 3p": 0.28}}, "structure": {"cell": {"a": 5.354, "b": 10.256, "c": 8.842}, "sites": [["Ca", "2a", 0, 0, 0], ["Ca", "2b", 0.5, 0, 0.3772], ["Ag", "2a", 0, 0, 0.6324], ["Ag", "4d", 0, 0.1908, 0.4041], ["Ag", "4e", 0.5, 0.1818, 0.9467], ["Al", "2b", 0.5, 0, 0.746], ["Al", "8f", 0.2504, 0.2234, 0.6737]], "relaxed_in": "r²SCAN", "starting_structure": "a guess, made by putting other elements into another crystal's structure, and relaxing or resizing it with learned potentials"}, "ground_state": {"method": "r²SCAN", "program": "our DFT code", "energy_above_hull_meV_per_atom": 37, "magnetic_order": "none"}, "notes_on_the_results": {"notes": ["Within 1.5 eV of the Fermi level the density of states, per eV and atom and averaged over about 0.1 eV, is highest (0.44) at −0.80 eV. It stays above half of that from −2.43 to +0.47 eV, which reaches beyond those 1.5 eV. Within 1.5 eV of the Fermi level it is lowest (0.19) at +0.60 eV.", "The remaining notes are on the crystal's structure and ground state.", "Another structure of this formula, one built by analogy with a form of Sr₂Ag₅Al₅, in space group Pmmm, lies 35 meV per atom below the crystal."]}, "run_times": {"this_property": ["Our DFT code, r²SCAN single point with density of states, 2 runs (12 atoms, 252 k-points, 1,200-point k-mesh for the density of states): 36 to 40 s each on 16 vCPUs (AMD EPYC).", "Of these, the runs added for the analysis of the shells (methods run: r²SCAN) used 9.6 vCPU-minutes.", "Of these, the runs added for the analysis of the Fermi level (methods run: r²SCAN) used 11 vCPU-minutes.", "A calculation may also rest on runs that weren't added for it."]}}